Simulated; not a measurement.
{"material": "I4/mcm Cr₅B₃(001) on Pnma BaI₂(100)", "family": "metals on semiconductors and insulators", "design": {"substrate": "BaI2", "film": "Cr5B3", "fit": 1}, "method": "One abrupt interface between two stoichiometric slabs in vacuum, at 0 K, with the film strained to the substrate. Indices are on the axes of each space group's standard setting. Each crystal was relaxed beforehand in r²SCAN+rVV10 in VASP. The learned potential PET-MAD ranked its faces and endings, and with D3 chose the arrangement, and but for magnetic metals and some other magnets set the film's thinning and inner displacements and each slab's far face, which DFT holds as they are. r²SCAN+rVV10 in our DFT code (PAW, 480 eV, dipole correction) relaxed up to 6 Å on each side of the interface, and the same atoms of each slab alone, for up to three pairs of endings. The values are those of the pair with the highest work of separation less the cost of its two cuts, which is the potential's less what the bare slabs gain in DFT. Band edges are those of the unstrained bulk crystals in HSE06, plus any spin–orbit shift from r²SCAN in VASP, lined up by the atoms' potentials in each slab's middle, and followed to the interface along any field there.", "check_against_measurements": {"summary": "The barriers were compared with published measurements on 249 pairs, whatever face was measured and with a pair's two barriers related by its measured gap, and were 0.45 eV off for electrons and 0.53 for holes (root mean square), with the largest misses on wide gaps. Their differences between two substrates under one metal beat predicting none, though for electrons only narrowly without the gaps of over 5 eV, but those between two metals on one substrate didn't: they were 0.44 eV off against 0.38, though 70% of those measured at 0.2 eV or more had the right sign. The works were compared with those of 62 pairs, mostly from liquid drops on ceramics or glass and then raised by 28% (the median by which the solid metals' calculated surface energies exceed their liquids' measured surface tensions), and were 0.76 J/m² too high on average, most of all on nitrides, SiC and diamond, and their differences were worse than predicting none (1.04 against 0.54 J/m²). The dipole is unchecked. Where two metals' barriers were calculated to differ by 0.65 eV or more, the measured difference was typically a third of that, so a ranking of metals is the calculation's, and may not hold in real contacts. The 25 electron barriers that were calculated at 0.6 eV or less, with 1.5 eV or more for holes, were 0.5 eV too low on average. About a fifth of the library was added after this comparison: most of its magnets, ordered alloys and semimetals, every crystal of over 24 atoms, and those with Pr, Nd or a noble gas. Eleven electron barriers with those metals, seven of them Cr's, were then 0.77 eV off, or 0.43 without Cr on BN, which was 2.2 eV too low. Three more were stopped unfinished.", "properties": {"electron barrier": {"bar": "missed, with an error in a change of substrate of 0.63 eV, against a bar of 0.40 and 1.31 for predicting no change", "least_change_taken_as_resolved": "0.65 eV"}, "hole barrier": {"bar": "missed, with an error in a change of substrate of 0.80 eV, against a bar of 0.40 and 1.71 for predicting no change", "least_change_taken_as_resolved": "0.8 eV"}}, "failed": {"a barrier's change between two metals on one substrate": "an error of 0.44 eV, against a bar of 0.40 and 0.38 for predicting no change", "work of separation": "an error in a change of 1.04 J/m², against a bar of 0.45 and 0.54 for predicting no change"}}, "known_limit": "Against measurements of liquid metals on crystals with a gap, this method's works of separation did worse than predicting no change. They are those of ideal, clean faces, and can be many times the measured ones, above all on diamond, SiC and nitrides.", "warnings": ["Nothing tests how far the two crystals would react in time, or whether this interface could be grown. Other faces, endings or oxygen contents can give very different values."], "substrate": {"formula": "BaI2", "space_group": "Pnma", "lattice_lengths_A": [8.895, 5.285, 10.696], "face": "(100)", "cells_in_the_ending": 1, "outer_planes_before_relaxing": "I, I at 1.0 Å, Ba₂ at 2.0 Å, I at 2.9 Å", "on_the_relaxed_bare_face": "each element's outermost atom lies at a depth of 0.0 Å for I and 1.5 Å for Ba", "hse06_gap_eV": 3.9, "r2scan_rvv10_gap_without_spin_orbit_coupling_eV": 3.68, "spin_orbit_coupling_included": true, "bare_ionisation_energy_eV": 6.97, "bare_electron_affinity_eV": 3.07}, "film": {"formula": "Cr5B3", "space_group": "I4/mcm", "lattice_lengths_A": [5.404, 5.404, 9.836], "face": "(001)", "cells_in_the_ending": 1, "outer_planes_before_relaxing": "B, Cr₄ at 1.0 Å, Cr₂B₄ at 2.5 Å (the cut goes through a plane of B₂, and leaves it partly filled, with B)", "on_the_relaxed_bare_face": "each element's outermost atom lies at a depth of 0.0 Å for B and 0.8 Å for Cr", "note": "The lattice lengths are the unstrained crystal's, and the bare levels the strained film's.", "bare_work_function_eV": 5.01}, "fit": "2 cells of Cr₅B₃(001) on 1 of BaI₂(100), with [100] along [010], in 56.5 Å² and 126 atoms; the film is strained by −1.0% and −2.2% in the plane and +1.2% along its normal", "values": {"electron_barrier_eV": 1.2, "hole_barrier_eV": 2.7, "work_of_separation_J_per_m2": 1.25, "shortest_distance_across_A": 2.64, "interface_dipole_eV": 0.74}, "standard_errors": {"work_of_separation_J_per_m2": 0.01, "electron_barrier_eV": 0.01, "hole_barrier_eV": 0.01, "interface_dipole_eV": 0.17}, "definitions": {"electron_barrier_eV": "The substrate's conduction edge less the Fermi level.", "hole_barrier_eV": "The Fermi level less the substrate's valence edge.", "work_of_separation_J_per_m2": "The energy to part the interface into two relaxed slabs, with the film still strained.", "shortest_distance_across_A": "The shortest distance between an atom of the substrate and one of the film.", "interface_dipole_eV": "How far joining raises the film's levels against the substrate's, from where a common vacuum level puts them.", "standard_errors": "Rough allowances for tied endings, a field in a slab, charge in r²SCAN's bands or a semimetal's gap on the k-mesh. They aren't statistical, and leave out the method's own error."}, "search": ["the learned potential PET-MAD, with D3's dispersion, relaxed 48 placings of 6 pairs of endings, and has a work of separation of 1.38 J/m² for this one", "BaI₂ ends, before relaxing and in one cell of its face, in I, I at 1.0 Å, Ba₂ at 2.0 Å, I at 2.9 Å", "Cr₅B₃ ends, before relaxing and in one cell of its face, in B, Cr₄ at 1.0 Å, Cr₂B₄ at 2.5 Å (the cut goes through a plane of B₂, and leaves it partly filled, with B)"], "other_endings": ["in the same DFT with BaI₂ ending in I, I at 1.5 Å, Ba₂ at 2.5 Å, which ranks 0.00 J/m² behind: electron barrier 1.22 eV, hole barrier 2.67 eV, dipole +0.40 eV and work of separation 1.24 J/m², with a bare ionisation energy of 7.28 eV for BaI₂ and Cr–I nearest across (its joined cell's furthest atom, of I, moved 4.43 Å; less sure, for a rearranged joined cell)", "in the same DFT with Cr₅B₃ ending in Cr₄, Cr₂B₄ at 1.4 Å, Cr₄ at 2.9 Å, which ranks 0.08 J/m² behind: electron barrier 1.10 eV, hole barrier 2.79 eV, dipole +0.29 eV and work of separation 1.11 J/m², with a bare work function of 4.46 eV for Cr₅B₃ and Cr–I nearest across (its joined cell's furthest atom, of I, moved 0.82 Å)", "another pair of endings ties with the first, in this ranking or in the potential's alone, so its values could have come first"], "bonding": "shortest distance across 2.64 Å (Cr–I, the film's atom first); contacts within 1.17 times their covalent radii and 0.7 Å of both atoms' shortest: Cr–I 12.4 per nm² at 2.64–3.25 Å, B–Ba 1.8 per nm² at 2.83 Å, Cr–Ba 1.8 per nm² at 3.67 Å", "structure": {"cell_A": [[5.285, 0.0, 0.0], [0.0, 10.696, 0.0], [0.0, 0.0, 50.4]], "symbols": "I I Ba Ba I I I I Ba Ba I I I I Ba Ba I I I I Ba Ba I I I I Ba Ba I I B Cr Cr Cr Cr Cr Cr B B B B Cr Cr Cr Cr B B Cr Cr Cr Cr Cr Cr B B B B Cr Cr Cr Cr B B Cr Cr Cr Cr Cr Cr B B B B Cr Cr Cr Cr B B Cr Cr Cr Cr Cr Cr B B B B Cr Cr Cr Cr B B Cr Cr Cr Cr Cr Cr B B B B Cr Cr Cr Cr B B Cr Cr Cr Cr Cr Cr B B B B Cr Cr Cr Cr B", "substrate_atoms": 30, "positions_from_the_learned_potential_A": [[1.31, 3.27, 6.98], [1.32, 9.8, 7.26], [1.32, 6.67, 8.81], [3.96, 1.34, 8.46], [3.97, 4.68, 9.62], [3.97, 8.88, 10.5], [1.32, 1.71, 11.07], [1.32, 6.1, 12.18], [1.32, 9.42, 13.11], [3.96, 4.07, 13.14], [3.96, 0.75, 14.07], [3.96, 7.14, 15.11], [1.32, 3.55, 15.59], [1.32, 9.95, 16.62], [1.32, 6.63, 17.56], [3.96, 1.28, 17.59], [3.96, 4.6, 18.52], [3.96, 8.9, 19.56], [1.32, 1.8, 20.04], [1.32, 6.1, 21.07], [1.32, 9.42, 22.0], [3.96, 4.07, 22.04], [3.96, 0.75, 22.97], [3.96, 6.98, 24.18], [1.31, 3.47, 24.79], [1.33, 9.93, 25.49], [1.32, 6.59, 26.41], [3.99, 1.34, 26.44], [3.91, 4.23, 28.06], [3.96, 9.16, 28.11], [1.29, 6.7, 43.42], [4.88, 5.79, 42.7], [0.38, 8.41, 42.71], [3.0, 7.61, 42.7], [2.2, 4.98, 42.7], [3.94, 4.02, 41.35], [1.29, 6.7, 41.25], [1.91, 8.75, 41.31], [0.68, 4.65, 41.31], [3.32, 6.07, 41.3], [4.55, 7.32, 41.3], [3.04, 7.62, 39.83], [2.2, 4.94, 39.83], [4.84, 5.77, 39.83], [0.38, 8.46, 39.83], [3.94, 4.02, 38.79], [1.29, 6.7, 38.81], [2.2, 8.46, 37.78], [3.03, 5.78, 37.78], [0.39, 4.94, 37.78], [4.84, 7.61, 37.78], [1.29, 6.7, 36.32], [3.94, 4.02, 36.32], [4.56, 6.07, 36.32], [3.31, 7.33, 36.32], [0.67, 8.74, 36.32], [1.92, 4.65, 36.32], [0.39, 4.94, 34.86], [4.84, 7.61, 34.86], [2.2, 8.45, 34.86], [3.03, 5.78, 34.86], [1.29, 6.7, 33.85], [3.94, 4.01, 33.84], [4.84, 5.77, 32.82], [0.4, 8.46, 32.82], [3.03, 7.62, 32.83], [2.19, 4.93, 32.82], [3.94, 9.38, 31.48], [1.29, 6.69, 31.45], [1.91, 8.75, 31.33], [0.67, 4.64, 31.32], [3.32, 6.07, 31.35], [4.55, 7.32, 31.35], [3.0, 7.63, 29.96], [2.23, 4.97, 29.94], [4.87, 5.76, 29.94], [0.36, 8.42, 29.95], [1.29, 6.7, 29.27], [1.29, 1.35, 43.42], [4.88, 0.44, 42.7], [0.38, 3.07, 42.71], [3.0, 2.26, 42.7], [2.2, 10.33, 42.7], [3.94, 9.37, 41.35], [1.29, 1.35, 41.25], [1.91, 3.4, 41.31], [0.68, 9.99, 41.31], [3.32, 0.72, 41.3], [4.55, 1.97, 41.3], [3.04, 2.27, 39.83], [2.2, 10.28, 39.83], [4.84, 0.42, 39.83], [0.38, 3.11, 39.83], [3.94, 9.37, 38.79], [1.29, 1.35, 38.81], [2.2, 3.11, 37.78], [3.03, 0.43, 37.78], [0.39, 10.29, 37.78], [4.84, 2.26, 37.78], [1.29, 1.35, 36.32], [3.94, 9.37, 36.32], [4.56, 0.72, 36.32], [3.31, 1.98, 36.32], [0.67, 3.39, 36.32], [1.92, 10.0, 36.32], [0.39, 10.29, 34.86], [4.84, 2.26, 34.86], [2.2, 3.11, 34.86], [3.03, 0.43, 34.86], [1.29, 1.35, 33.85], [3.94, 9.38, 33.84], [4.84, 0.44, 32.8], [0.39, 3.09, 32.8], [3.03, 2.26, 32.8], [2.2, 10.3, 32.8], [3.93, 4.02, 31.47], [1.29, 1.35, 31.33], [1.9, 3.39, 31.3], [0.68, 10.0, 31.31], [3.32, 0.73, 31.29], [4.55, 1.97, 31.29], [2.99, 2.31, 29.87], [2.24, 10.32, 29.89], [4.88, 0.39, 29.87], [0.35, 3.07, 29.88], [1.3, 1.35, 29.09]], "relaxed_positions_A": [[1.31, 3.27, 6.98], [1.32, 9.8, 7.26], [1.32, 6.67, 8.81], [3.96, 1.34, 8.46], [3.97, 4.68, 9.62], [3.97, 8.88, 10.5], [1.32, 1.71, 11.07], [1.32, 6.1, 12.18], [1.32, 9.42, 13.11], [3.96, 4.07, 13.14], [3.96, 0.75, 14.07], [3.96, 7.14, 15.11], [1.32, 3.55, 15.59], [1.32, 9.95, 16.62], [1.32, 6.63, 17.56], [3.96, 1.28, 17.59], [3.96, 4.6, 18.52], [3.96, 8.9, 19.56], [1.32, 1.8, 20.04], [1.32, 6.1, 21.07], [1.32, 9.42, 22.0], [3.96, 4.07, 22.04], [3.96, 0.75, 22.97], [3.94, 7.14, 23.99], [1.29, 3.57, 24.64], [1.34, 10.05, 25.47], [1.26, 6.72, 26.44], [3.98, 1.42, 26.52], [3.85, 4.59, 27.74], [4.0, 9.03, 28.0], [1.31, 6.64, 43.44], [4.89, 5.74, 42.72], [0.39, 8.36, 42.72], [3.01, 7.55, 42.72], [2.21, 4.93, 42.72], [3.95, 3.97, 41.37], [1.3, 6.65, 41.26], [1.92, 8.69, 41.33], [0.69, 4.59, 41.33], [3.33, 6.02, 41.32], [4.56, 7.27, 41.32], [3.05, 7.57, 39.84], [2.21, 4.88, 39.84], [4.85, 5.72, 39.84], [0.39, 8.41, 39.84], [3.95, 3.97, 38.8], [1.3, 6.64, 38.83], [2.21, 8.4, 37.8], [3.04, 5.73, 37.79], [0.4, 4.88, 37.8], [4.85, 7.56, 37.79], [1.3, 6.64, 36.34], [3.95, 3.97, 36.34], [4.57, 6.01, 36.34], [3.32, 7.27, 36.34], [0.68, 8.69, 36.34], [1.93, 4.6, 36.34], [0.4, 4.89, 34.88], [4.85, 7.56, 34.88], [2.21, 8.4, 34.88], [3.04, 5.73, 34.88], [1.3, 6.64, 33.84], [3.95, 3.96, 33.85], [4.84, 5.73, 32.83], [0.41, 8.42, 32.84], [3.06, 7.55, 32.84], [2.2, 4.86, 32.83], [3.95, 9.32, 31.44], [1.3, 6.64, 31.39], [1.91, 8.7, 31.34], [0.69, 4.59, 31.31], [3.33, 6.02, 31.34], [4.56, 7.26, 31.34], [3.0, 7.62, 29.98], [2.27, 4.93, 29.95], [4.88, 5.67, 29.96], [0.33, 8.36, 29.98], [1.3, 6.66, 29.26], [1.31, 1.3, 43.44], [4.89, 0.39, 42.72], [0.39, 3.01, 42.72], [3.01, 2.2, 42.72], [2.21, 10.28, 42.72], [3.95, 9.32, 41.37], [1.3, 1.3, 41.26], [1.92, 3.35, 41.33], [0.69, 9.94, 41.33], [3.33, 0.67, 41.32], [4.56, 1.92, 41.32], [3.05, 2.22, 39.84], [2.21, 10.23, 39.84], [4.85, 0.37, 39.84], [0.39, 3.06, 39.84], [3.95, 9.32, 38.8], [1.3, 1.3, 38.83], [2.21, 3.05, 37.8], [3.04, 0.38, 37.79], [0.4, 10.23, 37.8], [4.85, 2.21, 37.79], [1.3, 1.3, 36.34], [3.95, 9.32, 36.34], [4.57, 0.66, 36.34], [3.32, 1.93, 36.34], [0.68, 3.34, 36.34], [1.93, 9.95, 36.34], [0.4, 10.23, 34.88], [4.85, 2.21, 34.88], [2.21, 3.05, 34.88], [3.04, 0.38, 34.88], [1.3, 1.3, 33.85], [3.95, 9.32, 33.85], [4.85, 0.4, 32.82], [0.41, 3.06, 32.82], [3.05, 2.2, 32.82], [2.19, 10.23, 32.83], [3.95, 3.96, 31.38], [1.31, 1.3, 31.29], [1.91, 3.35, 31.31], [0.7, 9.94, 31.32], [3.34, 0.67, 31.31], [4.56, 1.91, 31.31], [2.98, 2.24, 29.94], [2.28, 10.27, 29.94], [4.9, 0.32, 29.93], [0.36, 3.0, 29.93], [1.3, 1.29, 29.09]], "largest_force_eV_per_A": 0.069}, "run_times": ["structure search with the learned potential PET-MAD and D3 (126 atoms): 396 s on 16 vCPUs (AMD EPYC).", "r²SCAN+rVV10 potentials and edges of a bulk crystal in our DFT code (12 atoms): 6 s on 16 vCPUs (AMD EPYC).", "HSE06 band edges of a bulk crystal in our DFT code (12 atoms): 20 s on 16 vCPUs (AMD EPYC).", "r²SCAN+rVV10 relaxation of a slab in our DFT code, 7 runs (30 to 126 atoms): 21 to 794 s each on 16 vCPUs (AMD EPYC, Intel Xeon).", "r²SCAN+rVV10 single point of a slab in our DFT code, 7 runs (30 to 126 atoms): 39 to 505 s each on 16 vCPUs (AMD EPYC)."]}